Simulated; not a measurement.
{"property": "nucleation of a metal on a surface: a small cluster, flat against heaped", "metal": "W", "atoms": 2, "substrate": "bare TiC(100)", "series": ["W clusters on bare TiC(100), by the number of atoms", "Clusters of 2 atoms on bare TiC(100), by the metal", "Clusters of 2 W atoms, by the substrate"], "slab": "The slab was cut from the bulk crystal, with 4 atomic layers. The lowest 2 are held at the bulk's places. Its cell has 104 atoms. ", "method": "Plane-wave PAW DFT, with a dipole correction, a 3×3 k-mesh and 0.15 eV of Gaussian smearing, from which the energies are extrapolated to none. r²SCAN+rVV10 (cutoff 450 eV) chose the structures. RPBE (420 eV) and PBEsol (420 eV) relaxed those again wherever they give a value, with no wider search. All are on r²SCAN+rVV10's lattice. In the DFT code each final energy had a search for lower electronic states with collinear spins, which doesn't try every magnetic order. There is no spin–orbit, zero-point or thermal term, and no vibrations were calculated. The free atom is in each method's lowest state, which needn't be the real atom's.", "search": "The learned potentials PET-MAD-S v1.6.0 and PET-OMat-S v1.0.0 (with D3) and a third one relaxed 350 random, grown and altered starts, and any that split or came within 4.3 Å of its periodic image was dropped. r²SCAN+rVV10 at 450 eV on a 2×2 k-mesh shifted off Γ began to relax 8 of their low structures, and went on with 4, of which 2 had the full settings. A potential also chose some of the relaxations' steps, but every structure here ends on DFT's own forces (at most 0.06 eV/Å, or 0.08 in the other relaxed methods).", "definitions": "A cluster is heaped if an atom sits on top of others, or stands over 1.2 Å above one and clearly further from the slab, so an upright one counts. Any other is called flat, and can be tilted, puckered or even three-dimensional. Either may be a saddle. One under which a bond of the slab has parted counts apart, as reacted. Reactions, alloying and defects weren't searched for. But for their difference, the energies are of the lower of flat and heaped, and a positive binding is a gain.", "known_errors": "This method missed our own marks against measurements. In r²SCAN+rVV10, dimers' binding on metals had a median error of 47% (0.09 eV; always guessing the measured median gives 34%), too strong in 6 of 14, with the right sign in 10 of 11 changes over 0.1 eV. Lone atoms' binding, nearly all on metals, had a median error of 26% (0.53 eV; always guessing the measured median gives 15%), too strong in 21 of 26, with the right sign in 48 of 62 changes over 0.1 eV. Whether the flat cluster of six is the lower gave the observed wetting in 50 of 59 pairs, and wrongly said 'wets' in 9 and 'does not wet' in 0, while guessing that metals alone are wetted gets 50. No nitride, silica or passivated face was among these. A search of twice the effort from another seed, on 25 random pairs of this sort, ended over 0.1 eV lower for 8 of 129 structures and as much higher for 1 (by at most 1.2 eV, or 11% of that one's binding against free atoms). It found 6 forms that the first hadn't, and missed 3. With a denser mesh (and a metal one layer thicker) or a wider sheet, the binding per atom of 12 clusters of four against free atoms moved by at most 0.09 eV (2%). Heaped less flat moved by at most 0.11 eV (10% of its mean size), but for one case whose new search missed the lowest heap, by 2.0 eV.", "energies_eV": {"binding per atom, against lone adatoms": {"r²SCAN+rVV10": 0.13, "RPBE": 0.22, "PBEsol": 0.22}, "binding of the last atom, against a lone adatom": {"r²SCAN+rVV10": 0.26, "RPBE": 0.44, "PBEsol": 0.44}, "energy per atom over the bulk metal": {"r²SCAN+rVV10": 3.2, "RPBE": 2.85, "PBEsol": 3.02}, "binding per atom, against free atoms": {"r²SCAN+rVV10": 5.15, "RPBE": 4.81, "PBEsol": 6.13}}, "agreement_on_the_sign": {"binding per atom, against lone adatoms": "all 3 methods agree"}, "forms_not_found": {"heaped": "The potentials' search gave no heaped structure, so DFT tried none."}, "structures_in_r²SCAN+rVV10": {"surface_cell_ang": [[11.02, 0.0], [0.0, 11.02]], "flat": {"shape": "a line", "raised_atoms": 0, "distances_between_neighbours_ang": [2.54], "each_atom's_nearest_in_the_slab_ang": ["C 1.99, C 2.02", "C 1.99, C 2.02"], "heights_over_the_clean_slab's_highest_atom_but_H_ang": [1.71, 1.71], "largest_move_of_a_slab_atom_but_H_ang": 0.4, "bader_charge_e": 1.25, "atoms'_Hirshfeld_moments_muB": [0.4, 0.4], "moment_of_the_cell_muB": 0.9, "work_function_eV": 4.07, "binding_within_the_cluster_lifted_off_and_frozen_eV": 2.82, "binding_of_that_frozen_cluster_to_the_slab_eV": 7.49, "distance_to_its_periodic_image_ang": 9.1, "atoms_from_its_middle_ang": ["W 1.04 -0.72 0.00", "W -1.04 0.72 0.00"], "nearest_slab_atoms_ang": ["C -0.53 2.11 -1.33", "C 0.53 -2.11 -1.34", "C 2.14 0.31 -1.34", "C -2.14 -0.31 -1.34", "Ti 0.00 0.00 -1.99", "Ti 2.71 -1.80 -1.86", "Ti -2.71 1.81 -1.86"]}}, "lone_adatom": {"binding_against_the_free_atom_eV": {"r²SCAN+rVV10": 5.02, "RPBE": 4.59, "PBEsol": 5.91}, "in_r²SCAN+rVV10": {"each_atom's_nearest_in_the_slab_ang": ["C 1.92, C 1.92"], "heights_over_the_clean_slab's_highest_atom_but_H_ang": [1.61], "largest_move_of_a_slab_atom_but_H_ang": 0.37, "bader_charge_e": 0.64, "atoms'_Hirshfeld_moments_muB": [0.0], "moment_of_the_cell_muB": 0.0, "work_function_eV": 3.86}}, "free_atom's_unpaired_electrons": {"r²SCAN+rVV10": 6.0, "RPBE": 6.0, "PBEsol": 6.0}, "bulk_metal_cohesive_energy_eV": {"r²SCAN+rVV10": 8.35, "RPBE": 7.65, "PBEsol": 9.14}, "clean_slab_in_r²SCAN+rVV10": {"work_function_eV": 4.5}, "run_times": ["relaxations with a learned potential, and not DFT, 5 runs (105 to 106 atoms): 1 to 10 s each on one shared H100.", "search for a cluster's structures on the learned potential PET-MAD-S v1.6.0, 2 runs (105 to 106 atoms): 345 to 487 s each on 8 vCPUs (AMD EPYC).", "search for a cluster's structures on the learned potential PET-OMat-S v1.0.0, 2 runs (105 to 106 atoms): 126 to 287 s each on 8 vCPUs (AMD EPYC, Intel Xeon).", "r²SCAN+rVV10 points of a first look at a cluster, in the DFT code, 5 runs (105 to 106 atoms): 161 to 327 s each on 16 vCPUs (AMD EPYC, Intel Xeon, Intel Xeon Platinum 8488C).", "r²SCAN+rVV10 points of a first look at a cluster (first steps chosen on PET-MAD-S v1.6.0, corrected to them), in the DFT code, 3 runs (105 to 106 atoms): 191 to 273 s each on 16 vCPUs (AMD EPYC, Intel Xeon, Intel Xeon 6975P-C).", "r²SCAN+rVV10 points of a first look at a cluster (first steps chosen on PET-OMat-S v1.0.0, corrected to them), in the DFT code, 3 runs (106 atoms): 146 to 601 s each on 16 vCPUs (AMD EPYC, Intel Xeon, Intel Xeon 6975P-C).", "r²SCAN+rVV10 points that relax a cluster, with the search for lower states (first steps chosen on PET-MAD-S v1.6.0, corrected to them), in the DFT code, 2 runs (105 to 106 atoms): 491 to 1,818 s each on 32 vCPUs (AMD EPYC 9755, Intel Xeon).", "r²SCAN+rVV10 points that relax a cluster, with the search for lower states, in the DFT code (106 atoms): 542 s on 32 vCPUs (Intel Xeon).", "RPBE points that relax a cluster, with the search for lower states (first steps chosen on PET-MAD-S v1.6.0, corrected to them), in the DFT code, 2 runs (105 to 106 atoms): 292 to 807 s each on 32 vCPUs (AMD EPYC 9755, Intel Xeon).", "PBEsol points that relax a cluster, with the search for lower states (first steps chosen on PET-MAD-S v1.6.0, corrected to them), in the DFT code, 2 runs (105 to 106 atoms): 352 to 528 s each on 32 vCPUs (AMD EPYC 9755).", "r²SCAN+rVV10 single points of a cluster lifted off its slab, with the search for lower states, in the DFT code (2 atoms): 86 s on 8 vCPUs (AMD EPYC).", "r²SCAN+rVV10 relaxation of a clean slab (104 atoms): 403 s on 16 vCPUs (AMD EPYC).", "test of whether clusters break a slab's bonds, on the learned potential PET-MAD-S v1.6.0 (108 atoms): 234 s on 4 vCPUs (Intel Xeon).", "test of whether clusters break a slab's bonds, on the learned potential PET-OMat-S v1.0.0 (108 atoms): 155 s on 4 vCPUs (Intel Xeon).", "drawing of a cluster's random starts, 14 runs (105 to 110 atoms): 2 to 4 s each on 4 vCPUs (AMD EPYC, Intel Xeon).", "RPBE relaxation of a clean slab, 2 runs (104 atoms): 24 to 392 s each on 16 vCPUs (AMD EPYC).", "PBEsol relaxation of a clean slab, 2 runs (104 atoms): 23 to 453 s each on 16 vCPUs (AMD EPYC).", "r²SCAN+rVV10 single point of a clean slab, with the search for lower states, in the DFT code (104 atoms): 398 s on 16 vCPUs (AMD EPYC).", "r²SCAN+rVV10 states of a free atom in the DFT code (1 atoms): 31 s on 8 vCPUs (AMD EPYC).", "r²SCAN+rVV10 relaxation of a bulk metal in the DFT code (1 atoms): 9 s on 8 vCPUs (AMD EPYC).", "RPBE single point of a clean slab, with the search for lower states, in the DFT code (104 atoms): 231 s on 16 vCPUs (AMD EPYC).", "RPBE states of a free atom in the DFT code (1 atoms): 13 s on 8 vCPUs (AMD EPYC).", "RPBE relaxation of a bulk metal in the DFT code (1 atoms): 7 s on 8 vCPUs (AMD EPYC).", "PBEsol single point of a clean slab, with the search for lower states, in the DFT code (104 atoms): 243 s on 16 vCPUs (AMD EPYC).", "PBEsol states of a free atom in the DFT code (1 atoms): 13 s on 8 vCPUs (AMD EPYC).", "PBEsol relaxation of a bulk metal in the DFT code (1 atoms): 8 s on 8 vCPUs (AMD EPYC)."]}